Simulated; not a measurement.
{"material": "F-43m CdTe(110) on F-43m NdPdBi(110)", "family": "junctions of semiconductors and insulators", "design": {"substrate": "NdPdBi", "film": "CdTe", "fit": 1}, "method": "One abrupt interface between two stoichiometric slabs in vacuum, at 0 K, with the film strained to the substrate. Indices are on the axes of each space group's standard setting. Each crystal was relaxed beforehand in r²SCAN+rVV10 in VASP. The learned potential PET-MAD ranked its faces and endings, and with D3 chose the arrangement, and but for magnetic metals and some other magnets set the film's thinning and inner displacements and each slab's far face, which DFT holds as they are. r²SCAN+rVV10 in our DFT code (PAW, 480 eV, dipole correction) relaxed up to 6 Å on each side of the interface, and the same atoms of each slab alone, for up to three pairs of endings. The values are those of the pair with the highest work of separation less the cost of its two cuts, which is the potential's less what the bare slabs gain in DFT. Band edges are those of the unstrained bulk crystals in HSE06, plus any spin–orbit shift from r²SCAN in VASP, lined up by the atoms' potentials in each slab's middle, and followed to the interface along any field there.", "check_against_measurements": {"summary": "The valence offsets were compared with published measurements on 103 pairs, whatever face was measured, and the conduction offsets on 40, many of them derived from measured gaps. They were 0.91 and 0.93 eV off (root mean square). Half of the valence offsets were within 0.38 eV, but 19 missed by over 1 eV, and the worst by 3.9 eV. Sorted afterwards, those with a face that is said to be made neutral by a partly filled plane, or with a warning of a field, did no better than predicting no change, and those with a gap of over 6 eV were about 1.2 eV off. The work and the dipole are unchecked. About a fifth of the library was added after this comparison: most of its magnets, ordered alloys and semimetals, every crystal of over 24 atoms, and those with Pr, Nd or a noble gas.", "properties": {"valence offset": {"bar": "missed, with a mean error in a change of 0.92 eV, against a bar of 0.35 and 1.76 for predicting no change", "least_change_taken_as_resolved": "0.95 eV"}, "conduction offset": {"bar": "missed, with a mean error in a change of 0.70 eV, against a bar of 0.35 and 1.42 for predicting no change", "least_change_taken_as_resolved": "0.95 eV"}}}, "known_limit": "Our DFT code often warns that a k-mesh, which is shifted off Γ, lacks the crystal's symmetry. For 107 bulk crystals with that warning, the HSE06 gaps were within 0.1 eV of VASP's. Its effect on the slabs is untested.", "warnings": ["Spin–orbit coupling may close or invert NdPdBi's gap, which these edges don't allow for, so they may be out by a few tenths of an eV.", "The 4f electrons of Nd are held in the core, as for a trivalent atom, by pslibrary's PAW files with an added f projector that was set by agreement with VASP.", "In real NdPdBi, 4f levels can lie inside this gap, which may then be narrower, and neither code has them.", "Nothing tests how far the two crystals would react in time, or whether this interface could be grown. Other faces, endings or oxygen contents can give very different values."], "caution": "Some of these results are doubtful; see the notes after them.", "substrate": {"formula": "NdPdBi", "space_group": "F-43m", "lattice_lengths_A": [6.797, 6.797, 6.797], "face": "(110)", "cells_in_the_ending": 1, "outer_planes_before_relaxing": "NdPdBi, NdPdBi at 2.4 Å", "on_the_relaxed_bare_face": "each element's outermost atom lies at a depth of 0.0 Å for Bi, 0.2 Å for Nd and 0.3 Å for Pd", "hse06_gap_eV": 0.21, "r2scan_rvv10_gap_without_spin_orbit_coupling_eV": 0.22, "spin_orbit_coupling_included": true, "bare_ionisation_energy_eV": 3.49, "bare_electron_affinity_eV": 3.28}, "film": {"formula": "CdTe", "space_group": "F-43m", "lattice_lengths_A": [6.527, 6.527, 6.527], "face": "(110)", "cells_in_the_ending": 1, "outer_planes_before_relaxing": "CdTe, CdTe at 2.3 Å", "on_the_relaxed_bare_face": "each element's outermost atom lies at a depth of 0.0 Å for Te and 0.7 Å for Cd", "note": "The lattice lengths are the unstrained crystal's, and the bare levels the strained film's.", "hse06_gap_eV": 1.29, "r2scan_rvv10_gap_without_spin_orbit_coupling_eV": 1.17, "spin_orbit_coupling_included": true, "bare_ionisation_energy_eV": 5.49, "bare_electron_affinity_eV": 4.2}, "fit": "1 cell of CdTe(110) on 1 of NdPdBi(110), with [1-10] along [1-10], in 32.7 Å² and 50 atoms; the film is strained by +4.1% and +4.1% in the plane and −3.3% along its normal", "values": {"valence_offset_eV": -1.32, "conduction_offset_eV": -0.24, "work_of_separation_J_per_m2": 1.37, "shortest_distance_across_A": 2.81, "interface_dipole_eV": 0.68, "alignment": "a broken gap (type III), with the lower conduction edge in CdTe and the higher valence edge in NdPdBi"}, "standard_errors": {"valence_offset_eV": 0.2, "conduction_offset_eV": 0.2, "interface_dipole_eV": 0.2}, "definitions": {"valence_offset_eV": "The film's valence edge less the substrate's.", "conduction_offset_eV": "The film's conduction edge less the substrate's.", "work_of_separation_J_per_m2": "The energy to part the interface into two relaxed slabs, with the film still strained.", "shortest_distance_across_A": "The shortest distance between an atom of the substrate and one of the film.", "interface_dipole_eV": "How far joining raises the film's levels against the substrate's, from where a common vacuum level puts them.", "standard_errors": "Rough allowances for tied endings, a field in a slab, charge in r²SCAN's bands or a semimetal's gap on the k-mesh. They aren't statistical, and leave out the method's own error."}, "search": ["the learned potential PET-MAD, with D3's dispersion, relaxed 32 placings, and has a work of separation of 1.33 J/m² for this one", "NdPdBi ends, before relaxing and in one cell of its face, in NdPdBi, NdPdBi at 2.4 Å", "CdTe ends, before relaxing and in one cell of its face, in CdTe, CdTe at 2.3 Å", "the potential has no spin, and was given La in place of Nd"], "other_endings": [], "bonding": "shortest distance across 2.81 Å (Cd–Pd, the film's atom first); contacts within 1.17 times their covalent radii and 0.7 Å of both atoms' shortest: Cd–Pd 3.1 per nm² at 2.81 Å, Te–Pd 3.1 per nm² at 2.82 Å, Cd–Bi 6.1 per nm² at 2.99–3.07 Å, Te–Nd 6.1 per nm² at 3.16–3.23 Å", "structure": {"cell_A": [[4.806, 0.0, 0.0], [0.0, 6.797, 0.0], [0.0, 0.0, 57.6]], "symbols": "Nd Pd Bi Nd Pd Bi Nd Pd Bi Nd Pd Bi Nd Pd Bi Nd Pd Bi Nd Pd Bi Nd Pd Bi Nd Pd Bi Nd Pd Bi Cd Te Cd Te Cd Te Cd Te Cd Te Cd Te Cd Te Cd Te Cd Te Cd Te", "substrate_atoms": 30, "positions_from_the_learned_potential_A": [[2.4, 3.41, 6.86], [0.0, 5.11, 7.06], [2.4, 0.02, 6.78], [4.81, 6.79, 9.24], [2.4, 1.71, 9.27], [4.8, 3.36, 9.29], [2.4, 3.4, 11.72], [0.0, 5.1, 11.72], [2.4, 0.0, 11.72], [0.0, 0.0, 14.12], [2.4, 1.7, 14.12], [0.0, 3.4, 14.12], [2.4, 3.4, 16.53], [0.0, 5.1, 16.53], [2.4, 0.0, 16.53], [0.0, 0.0, 18.93], [2.4, 1.7, 18.93], [0.0, 3.4, 18.93], [2.4, 3.4, 21.33], [0.0, 5.1, 21.33], [2.4, 0.0, 21.33], [0.0, 0.0, 23.73], [2.4, 1.7, 23.73], [0.0, 3.4, 23.73], [2.39, 3.38, 26.17], [4.8, 5.12, 26.17], [2.41, 6.79, 26.2], [0.04, 6.67, 28.75], [2.42, 1.66, 28.6], [4.79, 3.32, 28.51], [3.9, 1.88, 50.07], [1.5, 3.13, 50.82], [1.49, 4.78, 48.54], [3.89, 6.38, 48.47], [3.89, 1.4, 46.26], [1.49, 3.02, 46.26], [1.49, 4.8, 44.03], [3.89, 6.42, 44.03], [3.89, 1.4, 41.8], [1.49, 3.02, 41.8], [1.49, 4.8, 39.57], [3.89, 6.42, 39.57], [3.89, 1.4, 37.34], [1.49, 3.02, 37.34], [1.49, 4.8, 35.11], [3.89, 6.42, 35.11], [3.78, 1.45, 33.01], [1.39, 3.04, 32.87], [2.34, 3.88, 30.31], [2.46, 6.7, 30.84]], "relaxed_positions_A": [[2.4, 3.41, 6.86], [0.0, 5.11, 7.06], [2.4, 0.02, 6.78], [4.81, 6.79, 9.24], [2.4, 1.71, 9.27], [4.8, 3.36, 9.29], [2.4, 3.4, 11.72], [0.0, 5.1, 11.72], [2.4, 0.0, 11.72], [0.0, 0.0, 14.12], [2.4, 1.7, 14.12], [0.0, 3.4, 14.12], [2.4, 3.4, 16.53], [0.0, 5.1, 16.53], [2.4, 0.0, 16.53], [0.0, 0.0, 18.93], [2.4, 1.7, 18.93], [0.0, 3.4, 18.93], [2.4, 3.4, 21.33], [0.0, 5.1, 21.33], [2.4, 0.0, 21.33], [0.0, 0.0, 23.73], [2.4, 1.7, 23.73], [0.0, 3.4, 23.73], [2.4, 3.38, 26.12], [4.81, 5.12, 26.14], [2.41, 6.79, 26.16], [0.03, 6.68, 28.64], [2.42, 1.68, 28.52], [4.79, 3.34, 28.49], [3.88, 1.91, 50.02], [1.48, 3.16, 50.77], [1.47, 4.81, 48.49], [3.88, 6.41, 48.42], [3.87, 1.43, 46.21], [1.47, 3.04, 46.21], [1.47, 4.83, 43.98], [3.87, 6.44, 43.98], [3.87, 1.43, 41.75], [1.47, 3.04, 41.75], [1.47, 4.83, 39.52], [3.87, 6.44, 39.52], [3.87, 1.43, 37.29], [1.47, 3.04, 37.29], [1.47, 4.83, 35.06], [3.87, 6.44, 35.06], [3.72, 1.47, 32.93], [1.33, 3.07, 32.84], [2.34, 3.9, 30.24], [2.48, 6.74, 30.75]], "largest_force_eV_per_A": 0.022}, "notes_on_the_results": {"warnings": ["In r²SCAN's narrower gaps the two crystals' bands overlap, so charge that passes between them may make the offsets too small.", "The joined cell has rearranged, moving an atom of Te in CdTe by 1.4 Å, and another search could end elsewhere."]}, "run_times": ["structure search with the learned potential PET-MAD and D3 (50 atoms): 128 s on 16 vCPUs (AMD EPYC).", "r²SCAN+rVV10 potentials and edges of a bulk crystal in our DFT code, 2 runs (2 to 3 atoms): 4 s each on 16 vCPUs (AMD EPYC).", "HSE06 band edges of a bulk crystal in our DFT code (3 atoms): 20 s on 16 vCPUs (AMD EPYC).", "HSE06 band edges of a bulk crystal in our DFT code (2 atoms): 9 s on 16 vCPUs (AMD EPYC).", "r²SCAN+rVV10 relaxation of a slab in our DFT code, 3 runs (20 to 50 atoms): 48 to 561 s each on 16 vCPUs (AMD EPYC, Intel Xeon).", "r²SCAN+rVV10 single point of a slab in our DFT code, 3 runs (20 to 50 atoms): 25 to 142 s each on 16 vCPUs (AMD EPYC, Intel Xeon)."]}